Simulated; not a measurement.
{"formula": "V4CrSi3", "space_group": "I4/mcm", "property": "Bader charges", "method": {"name": "r²SCAN, with Bader's analysis of the density", "program": "our DFT code", "known_error": "In our tests on over 100 crystals, our DFT code's and VASP's mean charges of an element differed by 0.01 e in the median, and by about 0.3 e at most, in perchlorates, where our DFT code's match a calculation with all the electrons."}, "notes": ["Sites are numbered by element in the order of the structure's list, and are given only where an element's atoms differ by 0.05 e or more.", "A Bader charge is not an oxidation state: in a salt it's usually smaller, and in an alloy it also counts how the atoms share the space.", "Our own script averages the atoms' charges, and gives any maximum of the density on a bond between two like atoms of a non-metal or metalloid to those atoms.", "Electrons between the atoms, as in an electride, count as an atom's unless the density has a maximum there.", "The remaining notes are on the crystal's structure and ground state.", "r²SCAN can give a metal moments that are too large, or that the real one lacks, and can choose the wrong order."], "values": {"mean_charges_e": {"V": 0.81, "Cr": 0.33, "Si": -1.19}, "charges_of_unlike_sites_e": {"Si1": -1.12, "Si2": -1.22}, "mean_basin_volumes_Å3": {"V": 10.4, "Cr": 11.2, "Si": 16.2}}, "structure": {"cell": {"a": 9.312, "c": 4.678}, "sites": [["V", "16k", 0.0765, 0.2238, 0], ["Cr", "4b", 0, 0.5, 0.25], ["Si", "4a", 0, 0, 0.25], ["Si", "8h", 0.1641, 0.6641, 0]], "relaxed_in": "r²SCAN", "starting_structure": "a guess, made by putting other elements into another crystal's structure, and relaxing or resizing it with learned potentials"}, "ground_state": {"method": "r²SCAN", "program": "our DFT code", "energy_above_hull_meV_per_atom": 0, "magnetic_order": "antiferromagnetic"}, "run_times": {"this_property": ["Our DFT code, r²SCAN single point with Bader charges (32 atoms, 324 k-points, spin-polarised): 93 s on 16 vCPUs (AMD EPYC)."]}}